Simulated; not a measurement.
{"material": "P6₃/mmc Ti₂GaN(0001) on P6₃mc CdS(10-10)", "family": "metals on semiconductors and insulators", "design": {"substrate": "CdS", "film": "Ti2GaN", "fit": 1}, "method": "One abrupt interface between two stoichiometric slabs in vacuum, at 0 K, with the film strained to the substrate. Indices are on the axes of each space group's standard setting. Each crystal was relaxed beforehand in r²SCAN+rVV10 in VASP. The learned potential PET-MAD ranked its faces and endings, and with D3 chose the arrangement, and but for magnetic metals and some other magnets set the film's thinning and inner displacements and each slab's far face, which DFT holds as they are. r²SCAN+rVV10 in our DFT code (PAW, 480 eV, dipole correction) relaxed up to 6 Å on each side of the interface, and the same atoms of each slab alone, for up to three pairs of endings. The values are those of the pair with the highest work of separation less the cost of its two cuts, which is the potential's less what the bare slabs gain in DFT. Band edges are those of the unstrained bulk crystals in HSE06, plus any spin–orbit shift from r²SCAN in VASP, lined up by the atoms' potentials in each slab's middle, and followed to the interface along any field there.", "check_against_measurements": {"summary": "The barriers were compared with published measurements on 249 pairs, whatever face was measured and with a pair's two barriers related by its measured gap, and were 0.45 eV off for electrons and 0.53 for holes (root mean square), with the largest misses on wide gaps. Their differences between two substrates under one metal beat predicting none, though for electrons only narrowly without the gaps of over 5 eV, but those between two metals on one substrate didn't: they were 0.44 eV off against 0.38, though 70% of those measured at 0.2 eV or more had the right sign. The works were compared with those of 62 pairs, mostly from liquid drops on ceramics or glass and then raised by 28% (the median by which the solid metals' calculated surface energies exceed their liquids' measured surface tensions), and were 0.76 J/m² too high on average, most of all on nitrides, SiC and diamond, and their differences were worse than predicting none (1.04 against 0.54 J/m²). The dipole is unchecked. Where two metals' barriers were calculated to differ by 0.65 eV or more, the measured difference was typically a third of that, so a ranking of metals is the calculation's, and may not hold in real contacts. The 25 electron barriers that were calculated at 0.6 eV or less, with 1.5 eV or more for holes, were 0.5 eV too low on average. About a fifth of the library was added after this comparison: most of its magnets, ordered alloys and semimetals, every crystal of over 24 atoms, and those with Pr, Nd or a noble gas. Eleven electron barriers with those metals, seven of them Cr's, were then 0.77 eV off, or 0.43 without Cr on BN, which was 2.2 eV too low. Three more were stopped unfinished.", "properties": {"electron barrier": {"bar": "missed, with an error in a change of substrate of 0.63 eV, against a bar of 0.40 and 1.31 for predicting no change", "least_change_taken_as_resolved": "0.65 eV"}, "hole barrier": {"bar": "missed, with an error in a change of substrate of 0.80 eV, against a bar of 0.40 and 1.71 for predicting no change", "least_change_taken_as_resolved": "0.8 eV"}}, "failed": {"a barrier's change between two metals on one substrate": "an error of 0.44 eV, against a bar of 0.40 and 0.38 for predicting no change", "work of separation": "an error in a change of 1.04 J/m², against a bar of 0.45 and 0.54 for predicting no change"}}, "known_limit": "Against measurements of liquid metals on crystals with a gap, this method's works of separation did worse than predicting no change. They are those of ideal, clean faces, and can be many times the measured ones, above all on diamond, SiC and nitrides.", "warnings": ["Nothing tests how far the two crystals would react in time, or whether this interface could be grown. Other faces, endings or oxygen contents can give very different values."], "substrate": {"formula": "CdS", "space_group": "P6_3mc", "lattice_lengths_A": [4.149, 4.149, 6.761], "face": "(10-10)", "cells_in_the_ending": 1, "outer_planes_before_relaxing": "CdS, CdS at 1.2 Å", "on_the_relaxed_bare_face": "each element's outermost atom lies at a depth of 0.0 Å for S and 0.8 Å for Cd", "hse06_gap_eV": 2.19, "r2scan_rvv10_gap_without_spin_orbit_coupling_eV": 1.59, "spin_orbit_coupling_included": true, "bare_ionisation_energy_eV": 6.74, "bare_electron_affinity_eV": 4.55}, "film": {"formula": "Ti2GaN", "space_group": "P6_3/mmc", "lattice_lengths_A": [2.993, 2.993, 13.243], "face": "(0001)", "cells_in_the_ending": 1, "outer_planes_before_relaxing": "Ti, N at 1.2 Å, Ti at 2.3 Å", "on_the_relaxed_bare_face": "each element's outermost atom lies at a depth of 0.0 Å for Ti, 1.1 Å for N and 4.4 Å for Ga", "note": "The lattice lengths are the unstrained crystal's, and the bare levels the strained film's.", "bare_work_function_eV": 4.89}, "fit": "7 cells of Ti₂GaN(0001) on 2 of CdS(10-10), with [5-4-10] along [1-21-3], in 56.1 Å² and 104 atoms; the film is strained by +4.8% and −1.4% in the plane and −0.9% along its normal", "values": {"electron_barrier_eV": 0.44, "hole_barrier_eV": 1.75, "work_of_separation_J_per_m2": 2.63, "shortest_distance_across_A": 2.42, "interface_dipole_eV": -0.1}, "standard_errors": {}, "definitions": {"electron_barrier_eV": "The substrate's conduction edge less the Fermi level.", "hole_barrier_eV": "The Fermi level less the substrate's valence edge.", "work_of_separation_J_per_m2": "The energy to part the interface into two relaxed slabs, with the film still strained.", "shortest_distance_across_A": "The shortest distance between an atom of the substrate and one of the film.", "interface_dipole_eV": "How far joining raises the film's levels against the substrate's, from where a common vacuum level puts them."}, "search": ["the learned potential PET-MAD, with D3's dispersion, relaxed 32 placings of 2 pairs of endings, and has a work of separation of 2.81 J/m² for this one", "CdS ends, before relaxing and in one cell of its face, in CdS, CdS at 1.2 Å", "Ti₂GaN ends, before relaxing and in one cell of its face, in Ti, N at 1.2 Å, Ti at 2.3 Å"], "other_endings": [], "bonding": "shortest distance across 2.42 Å (Ti–S, the film's atom first); contacts within 1.17 times their covalent radii and 0.7 Å of both atoms' shortest: Ti–S 10.7 per nm² at 2.42–2.55 Å, Ti–Cd 16.0 per nm² at 2.82–3.13 Å", "structure": {"cell_A": [[4.149, 6.761, 0.0], [-4.149, 6.761, 0.0], [0.0, 0.0, 46.08]], "symbols": "Cd S Cd S Cd S Cd S Cd S Cd S Cd S Cd S Cd S Cd S Cd S Cd S Cd S Cd S Cd S Cd S Cd S Cd S Cd S Cd S Cd S Cd S Cd S Cd S Ga Ti N Ti Ga Ti N Ti Ga Ti N Ti Ga Ti N Ti Ga Ti N Ti Ga Ti N Ti Ga Ti N Ti Ga Ti N Ti Ga Ti N Ti Ga Ti N Ti Ga Ti N Ti Ga Ti N Ti Ga Ti N Ti Ga Ti N Ti", "substrate_atoms": 48, "positions_from_the_learned_potential_A": [[-2.07, 6.3, 7.59], [2.07, 4.02, 6.84], [0.0, 3.36, 8.08], [0.0, 0.77, 8.23], [0.0, 6.71, 10.65], [0.0, 10.94, 10.54], [2.07, 3.38, 11.77], [-2.07, 7.6, 11.77], [-2.07, 6.76, 14.17], [2.07, 4.22, 14.17], [0.0, 3.38, 15.36], [0.0, 0.84, 15.36], [-0.0, 6.76, 17.76], [-0.0, 10.98, 17.76], [2.07, 3.38, 18.96], [-2.07, 7.6, 18.96], [-2.07, 6.76, 21.35], [2.07, 4.22, 21.35], [-0.0, 3.08, 22.3], [0.0, 0.65, 22.83], [-0.3, 6.88, 24.75], [0.17, 10.91, 24.84], [2.02, 4.26, 26.04], [-1.76, 8.29, 26.56], [2.08, 6.3, 7.59], [-2.07, 4.02, 6.84], [0.0, 10.13, 8.08], [0.0, 7.54, 8.23], [0.0, 13.47, 10.65], [0.0, 4.18, 10.54], [-2.07, 3.38, 11.77], [2.07, 7.6, 11.77], [2.07, 6.76, 14.17], [-2.07, 4.22, 14.17], [0.0, 10.14, 15.36], [0.0, 7.6, 15.36], [-0.0, 0.0, 17.76], [-0.0, 4.22, 17.76], [-2.07, 3.38, 18.96], [2.07, 7.6, 18.96], [2.07, 6.76, 21.35], [-2.07, 4.22, 21.35], [-0.01, 10.24, 22.46], [-0.02, 7.7, 22.48], [0.14, 13.23, 25.88], [0.07, 4.39, 24.52], [-1.73, 3.78, 26.1], [1.43, 7.43, 26.61], [0.7, 10.21, 39.24], [-1.07, 9.9, 37.1], [0.12, 8.61, 35.97], [0.71, 10.23, 34.83], [-1.05, 9.91, 32.71], [0.7, 10.22, 30.59], [0.12, 8.6, 29.45], [-1.12, 9.87, 28.37], [-1.08, 5.38, 39.24], [-2.85, 5.07, 37.1], [-1.66, 3.78, 35.97], [-1.07, 5.4, 34.83], [-2.82, 5.09, 32.71], [-1.06, 5.42, 30.57], [-1.66, 3.8, 29.53], [-2.86, 5.05, 28.4], [0.11, 13.11, 39.24], [2.49, 6.03, 37.1], [-0.47, 11.51, 35.97], [0.12, 13.12, 34.83], [2.51, 6.05, 32.71], [0.11, 13.13, 30.59], [-0.48, 11.51, 29.46], [2.51, 6.05, 28.3], [-1.67, 8.28, 39.24], [0.71, 1.2, 37.1], [-2.25, 6.68, 35.97], [-1.66, 8.29, 34.83], [0.73, 1.22, 32.71], [-1.66, 8.29, 30.58], [-2.25, 6.68, 29.43], [-3.41, 7.94, 28.32], [-0.49, 2.48, 39.24], [1.9, 8.93, 37.1], [3.08, 7.65, 35.97], [-0.47, 2.5, 34.83], [1.92, 8.95, 32.71], [-0.46, 2.5, 30.58], [3.09, 7.65, 29.45], [1.91, 8.95, 28.38], [1.89, 4.41, 39.24], [0.12, 4.1, 37.1], [1.3, 2.82, 35.97], [1.9, 4.43, 34.83], [0.14, 4.12, 32.71], [1.9, 4.44, 30.58], [1.3, 2.82, 29.45], [0.08, 4.1, 28.37], [1.29, 7.31, 39.24], [-0.48, 7.0, 37.1], [0.71, 5.72, 35.97], [1.3, 7.33, 34.83], [-0.45, 7.02, 32.71], [1.3, 7.32, 30.58], [0.72, 5.72, 29.43], [-0.44, 7.04, 28.27]], "relaxed_positions_A": [[-2.07, 6.3, 7.59], [2.07, 4.02, 6.84], [0.0, 3.36, 8.08], [0.0, 0.77, 8.23], [0.0, 6.71, 10.65], [0.0, 10.94, 10.54], [2.07, 3.38, 11.77], [-2.07, 7.6, 11.77], [-2.07, 6.76, 14.17], [2.07, 4.22, 14.17], [0.0, 3.38, 15.36], [0.0, 0.84, 15.36], [0.0, 6.76, 17.76], [0.0, 10.98, 17.76], [2.07, 3.38, 18.96], [-2.07, 7.6, 18.96], [-2.07, 6.76, 21.35], [2.07, 4.22, 21.35], [-0.0, 3.1, 22.32], [0.0, 0.66, 22.78], [-0.3, 6.86, 24.8], [0.14, 10.95, 24.8], [2.01, 4.23, 26.06], [-1.77, 8.26, 26.6], [2.08, 6.3, 7.59], [-2.07, 4.02, 6.84], [0.0, 10.13, 8.08], [0.0, 7.54, 8.23], [0.0, 13.47, 10.65], [0.0, 4.18, 10.54], [-2.07, 3.38, 11.77], [2.07, 7.6, 11.77], [2.07, 6.76, 14.17], [-2.07, 4.22, 14.17], [0.0, 10.14, 15.36], [0.0, 7.6, 15.36], [0.0, 0.0, 17.76], [0.0, 4.22, 17.76], [-2.07, 3.38, 18.96], [2.07, 7.6, 18.96], [2.07, 6.76, 21.35], [-2.07, 4.22, 21.35], [-0.0, 10.22, 22.45], [-0.02, 7.69, 22.49], [0.14, 13.21, 25.94], [0.04, 4.38, 24.53], [-1.79, 3.76, 26.12], [1.44, 7.37, 26.65], [0.72, 10.22, 39.32], [-1.04, 9.9, 37.18], [0.14, 8.62, 36.05], [0.73, 10.23, 34.91], [-1.02, 9.92, 32.79], [0.72, 10.22, 30.66], [0.15, 8.59, 29.5], [-1.09, 9.87, 28.42], [-1.06, 5.39, 39.32], [-2.82, 5.07, 37.18], [-1.64, 3.79, 36.05], [-1.04, 5.4, 34.91], [-2.8, 5.09, 32.79], [-1.03, 5.42, 30.65], [-1.64, 3.79, 29.59], [-2.83, 5.02, 28.47], [0.13, 13.11, 39.32], [2.51, 6.04, 37.18], [-0.45, 11.52, 36.05], [0.14, 13.13, 34.91], [2.53, 6.06, 32.79], [0.13, 13.12, 30.65], [-0.46, 11.5, 29.52], [2.5, 6.03, 28.38], [-1.65, 8.28, 39.32], [0.73, 1.21, 37.18], [-2.23, 6.69, 36.05], [-1.64, 8.3, 34.91], [0.76, 1.23, 32.79], [-1.64, 8.28, 30.64], [-2.25, 6.67, 29.49], [-3.39, 7.96, 28.39], [-0.46, 2.49, 39.32], [1.92, 8.94, 37.18], [3.11, 7.65, 36.05], [-0.45, 2.51, 34.91], [1.94, 8.96, 32.79], [-0.44, 2.49, 30.66], [3.1, 7.64, 29.51], [1.94, 8.93, 28.44], [1.91, 4.42, 39.32], [0.14, 4.11, 37.18], [1.33, 2.82, 36.05], [1.92, 4.44, 34.91], [0.16, 4.13, 32.79], [1.92, 4.43, 30.64], [1.33, 2.82, 29.5], [0.06, 4.09, 28.43], [1.32, 7.32, 39.32], [-0.45, 7.01, 37.18], [0.73, 5.72, 36.05], [1.33, 7.33, 34.91], [-0.43, 7.02, 32.79], [1.32, 7.31, 30.65], [0.73, 5.7, 29.5], [-0.45, 7.0, 28.33]], "largest_force_eV_per_A": 0.023}, "run_times": ["structure search with the learned potential PET-MAD and D3 (104 atoms): 133 s on 16 vCPUs (AMD EPYC).", "r²SCAN+rVV10 potentials and edges of a bulk crystal in our DFT code (4 atoms): 5 s on 16 vCPUs (Intel Xeon).", "HSE06 band edges of a bulk crystal in our DFT code (4 atoms): 23 s on 16 vCPUs (Intel Xeon).", "r²SCAN+rVV10 relaxation of a slab in our DFT code, 3 runs (48 to 104 atoms): 24 to 177 s each on 16 vCPUs (AMD EPYC).", "r²SCAN+rVV10 single point of a slab in our DFT code (104 atoms): 199 s on 60 vCPUs (AMD EPYC).", "r²SCAN+rVV10 single point of a slab in our DFT code, 2 runs (48 to 56 atoms): 73 to 89 s each on 16 vCPUs (AMD EPYC)."]}